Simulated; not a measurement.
{"material": "I4₁/amd YSi₂(001) on P-4m2 Ga₂AsP(001) [zincblende (100)]", "family": "metals on semiconductors and insulators", "design": {"substrate": "Ga2AsP", "film": "YSi2", "fit": 1}, "method": "One abrupt interface between two stoichiometric slabs in vacuum, at 0 K, with the film strained to the substrate. Indices are on the axes of each space group's standard setting. Each crystal was relaxed beforehand in r²SCAN+rVV10 in VASP. The learned potential PET-MAD ranked its faces and endings, and with D3 chose the arrangement, and but for magnetic metals and some other magnets set the film's thinning and inner displacements and each slab's far face, which DFT holds as they are. r²SCAN+rVV10 in our DFT code (PAW, 480 eV, dipole correction) relaxed up to 6 Å on each side of the interface, and the same atoms of each slab alone, for up to three pairs of endings. The values are those of the pair with the highest work of separation less the cost of its two cuts, which is the potential's less what the bare slabs gain in DFT. Band edges are those of the unstrained bulk crystals in HSE06, plus any spin–orbit shift from r²SCAN in VASP, lined up by the atoms' potentials in each slab's middle, and followed to the interface along any field there.", "check_against_measurements": {"summary": "The barriers were compared with published measurements on 249 pairs, whatever face was measured and with a pair's two barriers related by its measured gap, and were 0.45 eV off for electrons and 0.53 for holes (root mean square), with the largest misses on wide gaps. Their differences between two substrates under one metal beat predicting none, though for electrons only narrowly without the gaps of over 5 eV, but those between two metals on one substrate didn't: they were 0.44 eV off against 0.38, though 70% of those measured at 0.2 eV or more had the right sign. The works were compared with those of 62 pairs, mostly from liquid drops on ceramics or glass and then raised by 28% (the median by which the solid metals' calculated surface energies exceed their liquids' measured surface tensions), and were 0.76 J/m² too high on average, most of all on nitrides, SiC and diamond, and their differences were worse than predicting none (1.04 against 0.54 J/m²). The dipole is unchecked. Where two metals' barriers were calculated to differ by 0.65 eV or more, the measured difference was typically a third of that, so a ranking of metals is the calculation's, and may not hold in real contacts. The 25 electron barriers that were calculated at 0.6 eV or less, with 1.5 eV or more for holes, were 0.5 eV too low on average. About a fifth of the library was added after this comparison: most of its magnets, ordered alloys and semimetals, every crystal of over 24 atoms, and those with Pr, Nd or a noble gas. Eleven electron barriers with those metals, seven of them Cr's, were then 0.77 eV off, or 0.43 without Cr on BN, which was 2.2 eV too low. Three more were stopped unfinished.", "properties": {"electron barrier": {"bar": "missed, with an error in a change of substrate of 0.63 eV, against a bar of 0.40 and 1.31 for predicting no change", "least_change_taken_as_resolved": "0.65 eV"}, "hole barrier": {"bar": "missed, with an error in a change of substrate of 0.80 eV, against a bar of 0.40 and 1.71 for predicting no change", "least_change_taken_as_resolved": "0.8 eV"}}, "failed": {"a barrier's change between two metals on one substrate": "an error of 0.44 eV, against a bar of 0.40 and 0.38 for predicting no change", "work of separation": "an error in a change of 1.04 J/m², against a bar of 0.45 and 0.54 for predicting no change"}}, "warnings": ["Under this face, Ga₂AsP's ordered cell has planes with unlike shares of As and P, where a random alloy's are alike. So its bare levels and the values belong to this ordering and ending, and needn't be the alloy's.", "Ga₂AsP is a small ordered cell, which stands for a crystal whose mixed atoms are usually disordered. Its gap and band edges may differ from a random one's by a few tenths of an eV.", "Nothing tests how far the two crystals would react in time, or whether this interface could be grown. Other faces, endings or oxygen contents can give very different values."], "caution": "Some of these results are doubtful; see the notes after them.", "substrate": {"formula": "Ga2AsP", "space_group": "P-4m2", "lattice_lengths_A": [3.912, 3.912, 5.561], "face": "(001)", "cells_in_the_ending": 2, "outer_planes_before_relaxing": "Ga, P₂ at 1.3 Å, Ga₂ at 2.7 Å", "on_the_relaxed_bare_face": "each element's outermost atom lies at a depth of 0.0 Å for Ga, 0.2 Å for P and 3.1 Å for As", "hse06_gap_eV": 1.76, "r2scan_rvv10_gap_without_spin_orbit_coupling_eV": 1.45, "spin_orbit_coupling_included": true, "bare_ionisation_energy_eV": 5.09, "bare_electron_affinity_eV": 3.33}, "film": {"formula": "YSi2", "space_group": "I4_1/amd", "lattice_lengths_A": [3.953, 3.953, 14.593], "face": "(001)", "cells_in_the_ending": 1, "outer_planes_before_relaxing": "Si, Y at 1.2 Å, Si at 2.4 Å", "on_the_relaxed_bare_face": "each element's outermost atom lies at a depth of 0.0 Å for Si and 1.1 Å for Y", "note": "The lattice lengths are the unstrained crystal's, and the bare levels the strained film's.", "bare_work_function_eV": 4.52}, "fit": "2 cells of YSi₂(001) on 2 of Ga₂AsP(001), with [110] along [110], in 30.6 Å² and 56 atoms; the film is strained by −1.0% and −1.0% in the plane and +1.6% along its normal", "values": {"electron_barrier_eV": 0.82, "hole_barrier_eV": 0.94, "work_of_separation_J_per_m2": 1.64, "shortest_distance_across_A": 2.35, "interface_dipole_eV": 0.37}, "standard_errors": {}, "definitions": {"electron_barrier_eV": "The substrate's conduction edge less the Fermi level.", "hole_barrier_eV": "The Fermi level less the substrate's valence edge.", "work_of_separation_J_per_m2": "The energy to part the interface into two relaxed slabs, with the film still strained.", "shortest_distance_across_A": "The shortest distance between an atom of the substrate and one of the film.", "interface_dipole_eV": "How far joining raises the film's levels against the substrate's, from where a common vacuum level puts them."}, "search": ["the learned potential PET-MAD, with D3's dispersion, relaxed 32 placings of 2 pairs of endings, and has a work of separation of 1.51 J/m² for this one", "Ga₂AsP(001) is made neutral by a partly filled outer plane, and ends, before relaxing and in 2 cells of its face, in Ga, P₂ at 1.3 Å, Ga₂ at 2.7 Å", "YSi₂ ends, before relaxing and in one cell of its face, in Si, Y at 1.2 Å, Si at 2.4 Å", "Ga₂AsP's indices are on its ordered cell's axes, and its (001) is the (100) face of its parent zincblende"], "other_endings": ["in the same DFT with Ga₂AsP ending in Ga, As₂ at 1.4 Å, Ga₂ at 2.9 Å, which ranks 0.18 J/m² behind: electron barrier 1.39 eV, hole barrier 0.37 eV, dipole −0.05 eV and work of separation 1.46 J/m², with a bare ionisation energy of 4.93 eV for Ga₂AsP and Si–Ga nearest across (its joined cell's furthest atom, of Ga, moved 0.60 Å)"], "bonding": "shortest distance across 2.35 Å (Si–P, the film's atom first); contacts within 1.17 times their covalent radii and 0.7 Å of both atoms' shortest: Si–P 6.5 per nm² at 2.35 Å, Si–Ga 6.5 per nm² at 2.54–2.66 Å, Y–Ga 6.5 per nm² at 3.10 Å", "structure": {"cell_A": [[3.912, 3.912, 0.0], [-3.912, 3.912, 0.0], [0.0, 0.0, 50.4]], "symbols": "Ga As As Ga Ga P P Ga Ga As As Ga Ga P P Ga Ga As As Ga Ga P P Ga Ga As As Ga Ga P P Ga Si Y Si Si Y Si Si Y Si Si Y Si Si Y Si Si Y Si Si Y Si Si Y Si", "substrate_atoms": 32, "positions_from_the_learned_potential_A": [[-1.96, 3.92, 7.7], [3.59, 3.92, 7.82], [0.32, 3.92, 7.81], [0.0, 5.87, 9.34], [-0.0, 1.96, 9.34], [-1.96, 5.86, 10.72], [-1.95, 1.96, 10.72], [1.96, 3.91, 12.05], [-1.96, 3.91, 12.05], [0.0, 0.0, 13.49], [0.0, 3.91, 13.49], [0.0, 5.87, 14.93], [0.0, 1.96, 14.93], [1.96, 1.96, 16.27], [1.96, 5.87, 16.27], [1.96, 3.91, 17.61], [-1.96, 3.91, 17.61], [0.0, 0.0, 19.05], [0.0, 3.91, 19.05], [0.0, 5.87, 20.49], [0.0, 1.96, 20.49], [1.96, 1.96, 21.83], [1.96, 5.87, 21.83], [1.92, 3.91, 23.15], [-1.92, 3.91, 23.17], [3.89, 3.91, 24.53], [0.02, 3.91, 24.67], [-0.01, 5.95, 26.02], [-0.0, 1.86, 26.02], [-1.95, 5.77, 27.38], [-1.96, 2.04, 27.37], [1.32, 3.91, 28.54], [-2.2, 3.91, 42.7], [-0.25, 5.87, 41.59], [-2.2, 3.92, 40.41], [1.71, 1.96, 39.13], [-0.24, 3.92, 37.94], [1.71, 1.97, 36.81], [-0.24, 5.87, 35.52], [-2.2, 3.92, 34.37], [-0.24, 5.8, 33.19], [-0.19, 3.92, 31.76], [1.73, 1.91, 30.85], [-1.26, 3.9, 28.66], [1.71, 3.91, 42.7], [-0.25, 1.96, 41.59], [1.71, 3.92, 40.41], [1.71, 5.88, 39.13], [3.67, 3.92, 37.94], [1.71, 5.88, 36.81], [-0.24, 1.96, 35.52], [1.72, 3.92, 34.39], [-0.24, 2.03, 33.19], [3.66, 3.92, 32.05], [1.73, 5.93, 30.85], [3.64, 3.92, 29.74]], "relaxed_positions_A": [[-1.96, 3.92, 7.7], [3.59, 3.92, 7.82], [0.32, 3.92, 7.81], [0.0, 5.87, 9.34], [-0.0, 1.96, 9.34], [-1.96, 5.86, 10.72], [-1.95, 1.96, 10.72], [1.96, 3.91, 12.05], [-1.96, 3.91, 12.05], [0.0, 0.0, 13.49], [0.0, 3.91, 13.49], [0.0, 5.87, 14.93], [0.0, 1.96, 14.93], [1.96, 1.96, 16.27], [1.96, 5.87, 16.27], [1.96, 3.91, 17.61], [-1.96, 3.91, 17.61], [0.0, 0.0, 19.05], [0.0, 3.91, 19.05], [0.0, 5.87, 20.49], [0.0, 1.96, 20.49], [1.96, 1.96, 21.83], [1.96, 5.87, 21.83], [1.91, 3.91, 23.16], [-1.92, 3.91, 23.18], [3.89, 3.91, 24.54], [0.01, 3.91, 24.67], [-0.01, 5.95, 26.04], [-0.01, 1.87, 26.04], [-1.96, 5.78, 27.39], [-1.96, 2.05, 27.39], [1.27, 3.91, 28.54], [-2.19, 3.91, 42.7], [-0.23, 5.87, 41.6], [-2.19, 3.91, 40.41], [1.72, 1.96, 39.14], [-0.23, 3.92, 37.94], [1.72, 1.96, 36.81], [-0.23, 5.87, 35.52], [-2.17, 3.91, 34.35], [-0.22, 5.8, 33.16], [-0.17, 3.91, 31.73], [1.74, 1.9, 30.84], [-1.27, 3.91, 28.63], [1.72, 3.91, 42.7], [-0.23, 1.95, 41.6], [1.72, 3.91, 40.41], [1.72, 5.87, 39.14], [3.68, 3.92, 37.94], [1.72, 5.87, 36.81], [-0.23, 1.96, 35.52], [1.72, 3.91, 34.38], [-0.22, 2.03, 33.16], [3.66, 3.91, 32.01], [1.74, 5.93, 30.84], [3.67, 3.91, 29.7]], "largest_force_eV_per_A": 0.01}, "notes_on_the_results": {"known_limit": "Against measurements of liquid metals on crystals with a gap, this method's works of separation did worse than predicting no change. They are those of ideal, clean faces, and can be many times the measured ones, above all on diamond, SiC and nitrides. ", "warnings": ["Ga₂AsP's bare levels, and so the dipole, are those of its partly filled plane, and may be far from a real surface's. So may the line-up, where the crystals hardly bond.", "The joined cell has rearranged, moving an atom of Si in YSi₂ by 1.3 Å, and another search could end elsewhere."]}, "run_times": ["structure search with the learned potential PET-MAD and D3 (56 atoms): 155 s on 16 vCPUs (AMD EPYC).", "r²SCAN+rVV10 potentials and edges of a bulk crystal in our DFT code (4 atoms): 7 s on 16 vCPUs (Intel Xeon).", "HSE06 band edges of a bulk crystal in our DFT code (4 atoms): 6 s on 16 vCPUs (AMD EPYC).", "r²SCAN+rVV10 relaxation of a slab in our DFT code, 5 runs (24 to 56 atoms): 27 to 171 s each on 16 vCPUs (Intel Xeon).", "r²SCAN+rVV10 single point of a slab in our DFT code, 5 runs (24 to 56 atoms): 20 to 269 s each on 16 vCPUs (AMD EPYC, Intel Xeon)."]}